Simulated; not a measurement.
{"formula": "Ca6Tc2N6H", "space_group": "R-3", "property": "Bader charges", "method": {"name": "r²SCAN, with Bader's analysis of the density", "program": "our DFT code", "known_error": "In our tests on over 100 crystals, our DFT code's and VASP's mean charges of an element differed by 0.01 e in the median, and by about 0.3 e at most, in perchlorates, where our DFT code's match a calculation with all the electrons."}, "notes": ["A Bader charge is not an oxidation state: in a salt it's usually smaller, and in an alloy it also counts how the atoms share the space.", "Our own script averages the atoms' charges, and gives any maximum of the density on a bond between two like atoms of a non-metal or metalloid to those atoms.", "Electrons between the atoms, as in an electride, count as an atom's unless the density has a maximum there."], "caution": "The crystal's structure or ground state is in some doubt; see the notes after the results.", "values": {"mean_charges_e": {"Ca": 1.44, "Tc": 1.03, "N": -1.65, "H": -0.8}, "mean_basin_volumes_Å3": {"Ca": 12.7, "Tc": 14.9, "N": 16.8, "H": 14.6}}, "structure": {"cell": {"a": 9.061, "c": 9.342}, "sites": [["Ca", "18f", 0.0541, 0.269, 0.1564], ["Tc", "6c", 0, 0, 0.3771], ["N", "18f", 0.0443, 0.2179, 0.687], ["H", "3a", 0, 0, 0]], "relaxed_in": "r²SCAN", "starting_structure": "a guess, made by putting other elements into another crystal's structure, and relaxing or resizing it with learned potentials"}, "ground_state": {"method": "r²SCAN", "program": "our DFT code", "energy_above_hull_meV_per_atom": 0, "magnetic_order": "ferromagnetic", "kind_of_order_is_decided_in_this_method": false}, "notes_on_the_results": {"notes": ["The remaining notes are on the crystal's structure and ground state.", "The magnetic order is undecided, since the lowest states are too close to rank with confidence. DFT often gives a metal weak moments that the real one lacks, so this one's may not be real.", "The ground state's Fermi level lies about 0.2 eV above a gap of about 0.9 eV, with 1 electron between them for every 15 atoms."]}, "run_times": {"this_property": ["Our DFT code, r²SCAN single point with Bader charges (15 atoms, 432 k-points, spin-polarised): 2.3 min on 16 vCPUs (Intel Xeon)."]}}